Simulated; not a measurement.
{"material": "amorphous As₂₆Si₅S₆₉", "family": "chalcogenide glasses", "design": {"Ge": 0, "As": 26, "Sb": 0, "Si": 5, "Ga": 0, "chalcogens": {"S": 100}}, "nominal_atomic_percent": {"As": 26, "Si": 5, "S": 69.0}, "method": "One small cell of this glass, which a learned potential quenched from the melt. r²SCAN-D3 in the DFT code relaxed the atoms without spin, in a cell whose volume the potential had set, and HSE06 was run on the result. A gap lies between a cell's highest filled and lowest empty levels at Γ. The gap without tail states leaves about four orbitals per hundred atoms out of each band. The formation energy is from the elements' crystals, with no correction. The quench is many orders of magnitude faster than any real melt's, and the glass has no hydrogen or pores, so a deposited film may be denser or lighter. This composition may crystallise or unmix when it is really melted. In tests r²SCAN-D3 lowered the potential's resting cells by 20 to 75 meV/atom, so the potential's structures are approximate.", "check_against_measurements": "None of these values has been checked against measurements.", "atoms_in_the_cell": {"As": 20, "S": 54, "Si": 4}, "shows_crystalline_order": false, "formation_energy_ev_per_atom": -0.146, "r2scan_gap_ev": 1.756, "r2scan_gap_without_tail_states_ev": 2.43, "hse06_gap_ev": 2.393, "hse06_gap_without_tail_states_ev": 3.102, "relaxation": {"converged": true, "steps": 37, "energy_change_ev": -2.008, "largest_force_left_ev_per_angstrom": 0.055}, "structure_from_the_learned_potential": {"cubic_cell_side_angstrom": 12.932, "positions_angstrom": {"As": [[7.917, 7.717, 7.42], [1.877, 8.394, 9.932], [2.314, 9.989, 6.506], [12.322, 2.836, 4.679], [1.099, 5.12, 10.811], [12.791, 4.981, 7.423], [5.492, 2.213, 5.557], [1.237, 9.862, 0.008], [10.914, 3.751, 10.054], [3.589, 12.35, 12.006], [6.861, 5.601, 4.857], [6.512, 12.097, 1.954], [2.244, 8.751, 3.355], [3.666, 2.474, 11.345], [4.359, 4.066, 2.889], [4.088, 6.036, 11.283], [9.529, 10.882, 3.297], [5.811, 5.008, 8.072], [7.143, 10.079, 9.86], [7.313, 0.098, 11.764]], "S": [[6.726, 11.116, 12.835], [4.576, 1.23, 0.091], [12.156, 12.683, 7.511], [12.072, 8.012, 6.362], [4.212, 11.857, 8.485], [10.713, 5.196, 8.317], [1.215, 10.429, 10.741], [12.636, 10.875, 4.504], [6.478, 7.661, 5.684], [6.429, 3.527, 9.754], [8.421, 0.526, 1.924], [3.424, 1.606, 6.303], [6.354, 0.114, 6.016], [10.365, 9.959, 11.008], [8.139, 12.116, 9.877], [12.166, 10.832, 0.609], [3.354, 7.109, 2.194], [7.346, 10.346, 3.094], [2.16, 3.723, 3.442], [6.276, 7.149, 0.683], [0.258, 2.741, 7.759], [3.612, 8.253, 11.405], [2.412, 5.266, 12.635], [6.587, 6.862, 9.118], [1.562, 2.21, 2.153], [0.2, 7.2, 10.917], [10.786, 9.439, 0.045], [4.653, 4.99, 4.966], [3.987, 9.847, 8.04], [11.311, 2.995, 2.596], [3.505, 11.271, 5.053], [2.711, 8.018, 5.462], [2.138, 0.857, 11.005], [11.261, 9.583, 7.465], [12.84, 2.971, 1.215], [9.958, 8.68, 3.775], [9.242, 0.319, 0.058], [5.104, 1.969, 9.581], [0.25, 7.692, 3.057], [8.856, 8.66, 10.52], [7.634, 4.586, 6.764], [5.314, 7.706, 2.427], [7.028, 5.264, 1.004], [5.217, 1.986, 3.329], [9.371, 11.764, 5.43], [7.54, 9.933, 7.648], [2.887, 5.47, 9.419], [10.358, 2.194, 5.649], [2.363, 11.661, 0.847], [9.995, 5.774, 12.542], [9.074, 4.504, 11.194], [12.129, 5.01, 5.247], [9.921, 1.961, 9.037], [9.011, 5.49, 1.425]], "Si": [[4.325, 12.611, 6.465], [11.303, 11.303, 6.136], [11.981, 8.825, 4.36], [11.318, 1.729, 7.457]]}}, "structure_relaxed_by_dft": {"cubic_cell_side_angstrom": 12.932, "positions_angstrom": {"As": [[7.876, 7.653, 7.729], [1.639, 9.189, 9.9], [2.274, 9.879, 6.354], [12.653, 2.182, 4.669], [0.875, 5.795, 10.44], [0.52, 4.137, 7.399], [5.733, 2.063, 6.226], [0.989, 10.394, 0.153], [11.135, 3.65, 9.838], [3.331, 12.741, 12.071], [6.938, 5.535, 5.11], [6.331, 12.108, 2.089], [2.43, 8.625, 3.096], [3.828, 2.83, 11.442], [4.728, 3.74, 3.261], [3.76, 6.73, 11.363], [9.397, 10.735, 3.198], [6.004, 4.843, 8.397], [7.079, 10.065, 10.128], [7.329, 0.235, 11.854]], "S": [[6.278, 11.395, 12.864], [4.507, 1.467, 0.214], [11.543, 12.069, 7.827], [12.261, 7.714, 5.973], [3.548, 11.712, 8.377], [11.355, 4.848, 7.94], [0.877, 11.075, 10.909], [12.485, 10.777, 4.508], [6.664, 7.676, 5.812], [6.717, 3.405, 10.041], [8.105, 0.671, 1.868], [3.487, 1.712, 6.397], [6.169, 12.752, 6.318], [10.463, 9.97, 11.091], [8.035, 12.069, 9.999], [11.922, 11.287, 0.795], [3.424, 6.736, 2.209], [7.21, 10.23, 3.027], [2.821, 2.448, 3.331], [6.402, 7.393, 0.832], [0.356, 1.888, 7.849], [3.34, 8.955, 11.419], [1.935, 5.862, 12.428], [6.317, 6.908, 9.287], [1.955, 2.907, 1.523], [12.842, 7.821, 10.486], [10.78, 9.7, 0.258], [4.716, 4.897, 5.258], [4.105, 9.821, 7.697], [11.786, 2.664, 2.6], [3.107, 11.49, 4.934], [2.801, 7.982, 5.204], [2.095, 1.471, 11.011], [10.964, 8.924, 7.067], [0.259, 4.009, 1.934], [9.971, 8.514, 3.491], [9.173, 0.039, 0.24], [5.185, 2.062, 9.746], [0.309, 7.828, 2.631], [8.911, 8.727, 10.844], [7.821, 4.654, 7.02], [5.394, 7.173, 2.617], [6.543, 5.531, 12.875], [6.151, 2.154, 3.965], [9.193, 11.455, 5.368], [7.523, 9.883, 7.917], [2.84, 6.207, 9.339], [10.586, 1.945, 5.603], [2.179, 12.155, 0.994], [9.814, 5.375, 12.531], [9.568, 5.182, 10.505], [0.305, 4.332, 5.183], [9.895, 1.883, 9.009], [8.209, 4.493, 0.558]], "Si": [[4.063, 12.604, 6.477], [11.063, 10.884, 6.13], [11.992, 8.713, 4.099], [11.267, 1.263, 7.499]]}}, "run_times": ["a learned potential's quench at 0.5 K/ps in LAMMPS, 4 melts to a run, 4 runs (400 atoms): 4,254 to 6,722 s each on 4 vCPUs (AMD EPYC, Intel Xeon).", "a learned potential's quench of 6 small cells in LAMMPS (78 atoms): 259 s on 4 vCPUs (AMD EPYC).", "r²SCAN-D3 relaxation, 6 runs (78 to 83 atoms): 149 to 314 s each on 16 vCPUs (AMD EPYC, Intel Xeon).", "r²SCAN-D3 single point, 6 runs (78 to 83 atoms): 10 to 14 s each on 16 vCPUs (AMD EPYC, Intel Xeon).", "HSE06 single point, 6 runs (78 to 83 atoms): 17 to 47 s each on 16 vCPUs (AMD EPYC, Intel Xeon)."]}